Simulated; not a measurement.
{"formula": "Bi6ZrO8(PO4)2", "space_group": "C2", "property": "band gap", "method": {"name": "HSE06, without phonons or spin–orbit coupling, but for the values that name the coupling", "program": "dft", "known_error": "In our tests on 56 compounds of Tl, Pb or Bi, HSE06 without spin–orbit coupling missed the measured gap by 0.5 eV on average, and was usually too wide."}, "notes": ["The change that spin–orbit coupling makes to the gap is from HSE06 made self-consistent with it.", "In our tests on 16 gaps under 4 eV, HSE06 with the coupling was 0.2 eV narrower than measured on average, and it can be 1 eV narrower in an ionic crystal."], "structure": {"cell": {"a": 15.544, "b": 5.476, "c": 11.421, "beta": 132.69}, "sites": [["Bi", "4c", 0.0088, 0, 0.35], ["Bi", "4c", 0.1649, 0.4969, 0.6778], ["Bi", "4c", 0.1795, 0.5591, 0.0169], ["Zr", "2a", 0, 0.9924, 0], ["P", "4c", 0.1341, 0.4889, 0.2798], ["O", "2b", 0, 0.2511, 0.5], ["O", "2b", 0, 0.7656, 0.5], ["O", "4c", 0.0508, 0.7039, 0.1678], ["O", "4c", 0.0708, 0.2521, 0.175], ["O", "4c", 0.1402, 0.474, 0.4174], ["O", "4c", 0.1463, 0.7383, 0.8187], ["O", "4c", 0.1473, 0.232, 0.8144], ["O", "4c", 0.153, 0.9319, 0.0577], ["O", "4c", 0.2501, 0.5139, 0.3198]], "relaxed_in": "r²SCAN", "starting_structure": "a guess, made by putting other elements into another crystal's structure, and relaxing or resizing it with learned potentials"}, "values": {"band_gap_eV": 4.08, "gap_type": "direct", "valence_top_at": "Γ", "conduction_bottom_at": "Γ", "least_direct_gap_eV": 4.08, "band_gap_with_spin_orbit_eV": 3.76, "gap_type_with_spin_orbit": "indirect, but nearly direct", "least_direct_gap_with_spin_orbit_eV": 3.77}, "ground_state": {"method": "r²SCAN", "program": "dft", "energy_above_hull_meV_per_atom": 0, "band_gap_eV": 3.37, "band_gap_with_spin_orbit_eV": 3.03, "magnetic_order": "none"}, "run_times": {"this_property": ["HSE06 single point with band energies, 2 runs (25 atoms): 44 s (12 k-points, bands at 1 k-point) and 1.8 min (24 k-points, bands at 4 k-points) on 16 vCPUs (AMD EPYC).", "HSE06+SOC single point with band energies (25 atoms, 12 k-points, bands at 1 k-point): 2.9 min on 32 vCPUs (AMD EPYC).", "Together these used 2.2 vCPU-hours."]}}